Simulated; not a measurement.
{"formula": "Sr3CaNb2O9", "space_group": "P2_1/c", "property": "Bader charges", "method": {"name": "r²SCAN, with Bader's analysis of the density", "program": "our DFT code", "known_error": "In our tests on over 100 crystals, our DFT code's and VASP's mean charges of an element differed by 0.01 e in the median, and by about 0.3 e at most, in perchlorates, where our DFT code's match a calculation with all the electrons."}, "notes": ["Sites are numbered by element in the order of the structure's list, and are given only where an element's atoms differ by 0.05 e or more.", "A Bader charge is not an oxidation state: in a salt it's usually smaller, and in an alloy it also counts how the atoms share the space.", "Our own script averages the atoms' charges, and gives any maximum of the density on a bond between two like atoms of a non-metal or metalloid to those atoms.", "The remaining notes are on the crystal's structure and ground state.", "In a wide-gap oxide of Ti, V, Nb, Ta, Mo or W, the gap in r²SCAN is typically 0 to 15% below the measured edge of absorption, by our tests."], "values": {"mean_charges_e": {"Sr": 1.63, "Ca": 1.57, "Nb": 2.83, "O": -1.35}, "charges_of_unlike_sites_e": {"O1": -1.33, "O2": -1.33, "O3": -1.33, "O4": -1.37, "O5": -1.38, "O6": -1.38, "O7": -1.33, "O8": -1.33, "O9": -1.33}, "mean_basin_volumes_Å3": {"Sr": 16.4, "Ca": 10.9, "Nb": 9.0, "O": 14.2}}, "structure": {"cell": {"a": 14.235, "b": 5.816, "c": 9.972, "beta": 90.26}, "sites": [["Sr", "4e", 0.0863, 0.0376, 0.3362], ["Sr", "4e", 0.2523, 0.5334, 0.5088], ["Sr", "4e", 0.4077, 0.034, 0.667], ["Ca", "2a", 0, 0, 0], ["Ca", "2b", 0.5, 0, 0], ["Nb", "4e", 0.1627, 0.5057, 0.172], ["Nb", "4e", 0.3366, 0.0031, 0.3388], ["O", "4e", 0.0648, 0.1875, 0.6042], ["O", "4e", 0.0927, 0.7212, 0.6353], ["O", "4e", 0.1197, 0.0245, 0.8529], ["O", "4e", 0.2268, 0.5152, 0.9878], ["O", "4e", 0.2507, 0.2156, 0.2202], ["O", "4e", 0.2728, 0.7244, 0.2435], ["O", "4e", 0.3794, 0.2287, 0.9325], ["O", "4e", 0.4037, 0.6998, 0.9557], ["O", "4e", 0.435, 0.0211, 0.21]], "relaxed_in": "r²SCAN", "starting_structure": "a guess, made by putting other elements into another crystal's structure, and relaxing or resizing it with learned potentials"}, "ground_state": {"method": "r²SCAN", "program": "our DFT code", "energy_above_hull_meV_per_atom": 0, "magnetic_order": "none"}, "run_times": {"this_property": ["Our DFT code, r²SCAN single point with Bader charges (60 atoms, 48 k-points): 35 s on 16 vCPUs (AMD EPYC)."]}}